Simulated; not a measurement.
{"series": "Thermal ALD on HfSi(210) from HfF4", "what_changes": "the co-reactant", "about": "These values are gathered from the members' own records, and the series may have further members that aren't given here. A pair of members is compared in the methods that have both. The methods disagree on it if two put it in opposite orders, each by more than any stated margin, and it's otherwise too close to tell if one is within that margin. Signs are counted likewise. A percentage is null where the mean size is within the margin. Agreement between methods doesn't show that they're right.", "quantities": [{"quantity": "the width of the film's window of self-limited growth up to 400 °C, in K (25 for each temperature in it)", "methods_and_checks": ["Our own mean-field simulations of thermal ALD on one face of the film, every 25 °C from 50 to 650 °C, with rate constants from plane-wave DFT: rev-vdW-DF2's structures and vibrations, and each functional's single points. Doses are 10 Pa of the precursor for 2 s and 100 Pa of each co-reactant for 10 s. optB88-vdW is close kin to rev-vdW-DF2, and RPBE has no dispersion, which can give a molecule a false barrier to landing. The model has only the film's own surface and buries free carbon only where a quantity says so, so it can miss the decomposition that ends a real window. It assumes that by-products never return, so that an uphill cycle can run, that a dose of Si or B limits itself, and that just one layer of a compound film can react in a cycle, and mixes freely. It also assumes that H and a co-reactant's own species don't crowd the precursor's, though in DFT's layers they do. Many windows rest on that, so a note gives rev-vdW-DF2's value with shared crowding where it differs. Each cycle has its own list of steps, whose choice can change a carbon-bearing precursor's growth hundreds of times, and decide whether there is any. A full layer can jam, since a step's products need their whole size in it, which can give a false lack of growth. Growth can be very sensitive to those sizes: making one residue 7% smaller cut one cycle's a hundredfold, and giving fragments that differ only in H their own sizes, in place of one, moved some onsets by over 200 K, in several functionals alike. Growth counts as the film's where it's near its composition, the precursor doesn't go on depositing with its residues, and no one foreign solid stays favoured, with over one atom a nm² of its foreign elements on the face, through all the doses (in unlimited growth, the precursor's) of the last cycle, or of most of the last ones where they swing. One usually is after some dose, so a real film may be impure. Growth doesn't count as self-limited where a longer dose of the precursor, or of a co-reactant with Al or Zn, was found to raise the deposit steeply, to several layers. All four functionals put every checked deposition from a halide, a carbonyl or RuO4 too far uphill, by about half of its enthalpy's mean size, so a lack of growth, or etching, may be false even where they agree. This model missed our pass mark against published processes (70% of each outcome right, and temperatures within 50 K, better than guessing their median and 75% in order). So did an earlier version, whose cases guided its changes. It ran at its own doses, on flat faces, and is fitted to no case, but wasn't built blind to any. Growth counted, self-limited or not, at any temperature that the paper tried, unless one foreign solid stayed favoured. The figures are rev-vdW-DF2's. Its new cases are too few for a pass. Of 6 processes that grew the metal, it grew it in 3, but all of those are just old cases with one more dose. In 6 that grew an oxide or a nitride, it grew no metal, but nothing else either. For 7 precursors, its temperatures of decomposition were a mean 219 K from the published ones (42% of the absolute temperature; +162 K with its sign), or 120 K (23%; +40 K) if their carbon can become graphite, against 85 K for guessing their median. Many of the published ones are only upper bounds, and one is disputed. On the old cases, which are no test of the changes, it grew the metal in 19 of the 24 that did (RPBE in 4, and rev-vdW-DF2 in 2 if every adsorbate crowds every other), and wrongly in 3 of the 11 that didn't. It was off by 78 K (16%; +58 K) in 18 lowest reported temperatures of growth, against 47 K for guessing, and by 267 K (50%; +255 K) in 8 of decomposition, or 126 K (24%; +37 K) with graphite, against 86 K. Temperatures outside 50 to 650 °C count as those ends, and without graphite 9 of the 15 precursors didn't decompose below 650 °C. Most of the processes that grew the metal burn the ligands of Ru, Rh or Ir, and none confirms the model's growth from a chloride, or of a silicide or an aluminide. The model also missed our pass mark on published processes for Co, Cu, Ni, Pt, W and four nitrides, with no silicide or aluminide among them. They were listed beforehand, but the model was then changed after runs on closely related cycles, and a few weren't calculated. In rev-vdW-DF2 it grew the metal in 13 of 15 that did (7 if every adsorbate crowds every other, and 4 in RPBE), though two of those were only a Cu precursor's own decomposition. The count stayed at 13 until more of nitrogen's steps were added, which made it 14, but that came after these results had been seen, so the gain is no test. It grew the metal in just 2 of 12 more that had been set aside as poorer tests. It grew a conducting nitride in 2 of 10 that did, and only from 450 °C. Of 28 that gave an oxide, another nitride or nothing, it wrongly grew the conductor in 11 (4 with that crowding), and nothing in 14. With O₂ or O₃ as the only co-reactant, all 12 processes of Co, Cu, Ni and W really gave oxides, but it gave the metal in 7. It was off by a mean 122 K (23% of the absolute temperature; +89 K with its sign) in 11 lowest reported temperatures of growth, most of all on the nitrides, against 79 K for guessing their median. In 11 temperatures of decomposition, many only bounds and none on Cu or Ni, it was off by 264 K (51%; +264 K), or 135 K (26%; +84 K) with graphite, against 66 K. Those figures count as 650 °C the 2 that didn't grow below that, and the 7 that didn't decompose (1 with graphite)."], "members": [{"member": "Si2Cl6 and then H2", "note": "In rev-vdW-DF2 HfF4's dose is over 10,000 times its vapour pressure at 50 to 225 °C, so it would probably just condense there. The model doesn't let it, so any growth there may be false.", "rev-vdW-DF2": 0.0, "r²SCAN+rVV10": 0.0, "optB88-vdW": 0.0, "RPBE": 0.0}, {"member": "Si2H6", "note": "HfF3 leaves as fast as its vapour pressure in the model allows at 575 °C in r²SCAN+rVV10. That rate is an upper bound, and the pressure can be several powers of ten off, so any etching, onset or end of growth there is unsure. In rev-vdW-DF2 HfF4's dose is over 10,000 times its vapour pressure at 50 to 225 °C, so it would probably just condense there. The model doesn't let it, so any growth there may be false.", "rev-vdW-DF2": 0.0, "r²SCAN+rVV10": 0.0, "optB88-vdW": 0.0, "RPBE": 0.0}, {"member": "Si3H8", "note": "HfF3 leaves as fast as its vapour pressure in the model allows at 575 °C in r²SCAN+rVV10. That rate is an upper bound, and the pressure can be several powers of ten off, so any etching, onset or end of growth there is unsure. In rev-vdW-DF2 HfF4's dose is over 10,000 times its vapour pressure at 50 to 225 °C, so it would probably just condense there. The model doesn't let it, so any growth there may be false.", "rev-vdW-DF2": 0.0, "r²SCAN+rVV10": 0.0, "optB88-vdW": 0.0, "RPBE": 0.0}, {"member": "SiCl4 and then H2", "note": "In rev-vdW-DF2 HfF4's dose is over 10,000 times its vapour pressure at 50 to 225 °C, so it would probably just condense there. The model doesn't let it, so any growth there may be false.", "rev-vdW-DF2": 0.0, "r²SCAN+rVV10": 0.0, "optB88-vdW": 0.0, "RPBE": 0.0}, {"member": "SiH2Cl2", "note": "HfF3 leaves as fast as its vapour pressure in the model allows at 575 °C in r²SCAN+rVV10. That rate is an upper bound, and the pressure can be several powers of ten off, so any etching, onset or end of growth there is unsure. In rev-vdW-DF2 HfF4's dose is over 10,000 times its vapour pressure at 50 to 225 °C, so it would probably just condense there. The model doesn't let it, so any growth there may be false.", "rev-vdW-DF2": 0.0, "r²SCAN+rVV10": 0.0, "optB88-vdW": 0.0, "RPBE": 0.0}, {"member": "SiH2I2", "note": "HfF3 leaves as fast as its vapour pressure in the model allows at 575 °C in r²SCAN+rVV10. That rate is an upper bound, and the pressure can be several powers of ten off, so any etching, onset or end of growth there is unsure. In rev-vdW-DF2 HfF4's dose is over 10,000 times its vapour pressure at 50 to 225 °C, so it would probably just condense there. The model doesn't let it, so any growth there may be false.", "rev-vdW-DF2": 0.0, "r²SCAN+rVV10": 0.0, "optB88-vdW": 0.0, "RPBE": 0.0}, {"member": "SiH3CH3", "note": "HfF3 leaves as fast as its vapour pressure in the model allows at 575 to 600 °C in r²SCAN+rVV10. That rate is an upper bound, and the pressure can be several powers of ten off, so any etching, onset or end of growth there is unsure. In rev-vdW-DF2 HfF4's dose is over 10,000 times its vapour pressure at 50 to 225 °C, so it would probably just condense there. The model doesn't let it, so any growth there may be false.", "rev-vdW-DF2": 0.0, "r²SCAN+rVV10": 0.0, "optB88-vdW": 0.0, "RPBE": 0.0}, {"member": "SiH3Cl", "note": "HfF3 leaves as fast as its vapour pressure in the model allows at 575 to 625 °C in r²SCAN+rVV10. That rate is an upper bound, and the pressure can be several powers of ten off, so any etching, onset or end of growth there is unsure. In rev-vdW-DF2 HfF4's dose is over 10,000 times its vapour pressure at 50 to 225 °C, so it would probably just condense there. The model doesn't let it, so any growth there may be false.", "rev-vdW-DF2": 0.0, "r²SCAN+rVV10": 0.0, "optB88-vdW": 0.0, "RPBE": 0.0}, {"member": "SiH3N(CH3)2", "note": "HfF3 leaves as fast as its vapour pressure in the model allows at 575 to 600 °C in r²SCAN+rVV10. That rate is an upper bound, and the pressure can be several powers of ten off, so any etching, onset or end of growth there is unsure. In rev-vdW-DF2 HfF4's dose is over 10,000 times its vapour pressure at 50 to 225 °C, so it would probably just condense there. The model doesn't let it, so any growth there may be false.", "rev-vdW-DF2": 0.0, "r²SCAN+rVV10": 0.0, "optB88-vdW": 0.0, "RPBE": 0.0}, {"member": "SiH4", "note": "HfF3 leaves as fast as its vapour pressure in the model allows at 575 °C in r²SCAN+rVV10. That rate is an upper bound, and the pressure can be several powers of ten off, so any etching, onset or end of growth there is unsure. In rev-vdW-DF2 HfF4's dose is over 10,000 times its vapour pressure at 50 to 225 °C, so it would probably just condense there. The model doesn't let it, so any growth there may be false.", "rev-vdW-DF2": 0.0, "r²SCAN+rVV10": 0.0, "optB88-vdW": 0.0, "RPBE": 0.0}, {"member": "SiH4 and then H2", "note": "HfF3 leaves as fast as its vapour pressure in the model allows at 575 °C in r²SCAN+rVV10. That rate is an upper bound, and the pressure can be several powers of ten off, so any etching, onset or end of growth there is unsure. In rev-vdW-DF2 HfF4's dose is over 10,000 times its vapour pressure at 50 to 225 °C, so it would probably just condense there. The model doesn't let it, so any growth there may be false.", "rev-vdW-DF2": 0.0, "r²SCAN+rVV10": 0.0, "optB88-vdW": 0.0, "RPBE": 0.0}, {"member": "SiHCl3 and then H2", "note": "In rev-vdW-DF2 HfF4's dose is over 10,000 times its vapour pressure at 50 to 225 °C, so it would probably just condense there. The model doesn't let it, so any growth there may be false.", "rev-vdW-DF2": 0.0, "optB88-vdW": 0.0, "RPBE": 0.0}]}]}